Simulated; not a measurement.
{"series": "On MgF₂(110), one Mg atom takes one py after another", "what_changes": "their number", "about": "These values are gathered from the members' own records, and the series may have further members that aren't given here. A pair of members is compared in the methods that have both. The methods disagree on it if two put it in opposite orders, each by more than any stated margin, and it's otherwise too close to tell if one is within that margin. Signs are counted likewise. A percentage is null where the mean size is within the margin. Agreement between methods doesn't show that they're right.", "quantities": [{"quantity": "the energy of the whole removal from this site, in eV", "methods_and_checks": ["A model of a step in thermal atomic layer etching. Materials and reagents are varied systematically, so this pair needn't be a known or workable etch. Each value is the energy of its equation's right side less the left, so a large positive one is a very unfavourable step. What isn't in square brackets is a gas. Each gas is the one written molecule, though some would condense or form dimers, as those of Al and Ga do strongly. Plane-wave PAW DFT, with no zero-point terms. Learned potentials proposed the structures, r²SCAN+rVV10 converged them, and any other method is a single point on those. RPBE has no dispersion term, so can put a state that dispersion binds, as it does a large adsorbed molecule, far too high. This sort of step hasn't been checked against measurements on surfaces. With two or more ligands on the atom, one search alone can miss a far lower form. "], "members": [{"member": "1", "note": "[surface] + pyridine → [vacancy] + MgF₂(py). In r²SCAN+rVV10 the vacancy can heal by 1.0 eV.", "r²SCAN+rVV10": 4.71, "HSE06-D3(BJ)": 4.49, "rev-vdW-DF2": 4.05, "RPBE": 3.21, "ωB97M-V": 4.51}, {"member": "2", "note": "[surface] + 2 pyridine → [vacancy] + MgF₂(py)₂. In r²SCAN+rVV10 the vacancy can heal by 1.0 eV.", "r²SCAN+rVV10": 3.57, "HSE06-D3(BJ)": 3.39, "rev-vdW-DF2": 3.03, "RPBE": 2.46, "ωB97M-V": 3.41}], "agreement": {"margin": 0.03, "all methods but RPBE": {"on_each_member's_sign": {"agree": 2, "disagree": 0}, "on_each_pair's_order": {"agree": 1, "disagree": 0}}, "all methods": {"on_each_member's_sign": {"agree": 2, "disagree": 0}, "on_each_pair's_order": {"agree": 1, "disagree": 0}}, "HSE06-D3(BJ) against r²SCAN+rVV10": {"on_each_member's_sign": {"agree": 2, "disagree": 0}, "on_each_pair's_order": {"agree": 1, "disagree": 0}, "mean_difference": -0.2, "mean_absolute_difference_as_percent_of_the_mean_size": 4.8, "mean_absolute_difference_in_changes_between_members_as_percent_of_their_mean_size": 3.5}, "rev-vdW-DF2 against r²SCAN+rVV10": {"on_each_member's_sign": {"agree": 2, "disagree": 0}, "on_each_pair's_order": {"agree": 1, "disagree": 0}, "mean_difference": -0.6, "mean_absolute_difference_as_percent_of_the_mean_size": 14.5, "mean_absolute_difference_in_changes_between_members_as_percent_of_their_mean_size": 10.5}, "ωB97M-V against r²SCAN+rVV10": {"on_each_member's_sign": {"agree": 2, "disagree": 0}, "on_each_pair's_order": {"agree": 1, "disagree": 0}, "mean_difference": -0.18, "mean_absolute_difference_as_percent_of_the_mean_size": 4.3, "mean_absolute_difference_in_changes_between_members_as_percent_of_their_mean_size": 3.5}, "RPBE against r²SCAN+rVV10": {"on_each_member's_sign": {"agree": 2, "disagree": 0}, "on_each_pair's_order": {"agree": 1, "disagree": 0}, "mean_difference": -1.3, "mean_absolute_difference_as_percent_of_the_mean_size": 31.5, "mean_absolute_difference_in_changes_between_members_as_percent_of_their_mean_size": 34.2}}}, {"quantity": "the energy of the whole removal from the bulk crystal, in eV", "methods_and_checks": ["A model of a step in thermal atomic layer etching. Materials and reagents are varied systematically, so this pair needn't be a known or workable etch. Each value is the energy of its equation's right side less the left, so a large positive one is a very unfavourable step. What isn't in square brackets is a gas. Each gas is the one written molecule, though some would condense or form dimers, as those of Al and Ga do strongly. Plane-wave PAW DFT, with no zero-point terms. Learned potentials proposed the structures, r²SCAN+rVV10 converged them, and any other method is a single point on those. RPBE has no dispersion term, so can put a state that dispersion binds, as it does a large adsorbed molecule, far too high. This sort of step hasn't been checked against measurements on surfaces. With two or more ligands on the atom, one search alone can miss a far lower form. "], "members": [{"member": "1", "note": "[Mg's share of the crystal] + pyridine → MgF₂(py).", "r²SCAN+rVV10": 2.88, "HSE06-D3(BJ)": 2.77, "rev-vdW-DF2": 2.45, "RPBE": 1.87, "ωB97M-V": 2.74}, {"member": "2", "note": "[Mg's share of the crystal] + 2 pyridine → MgF₂(py)₂.", "r²SCAN+rVV10": 1.73, "HSE06-D3(BJ)": 1.68, "rev-vdW-DF2": 1.42, "RPBE": 1.13, "ωB97M-V": 1.63}], "agreement": {"margin": 0.03, "all methods but RPBE": {"on_each_member's_sign": {"agree": 2, "disagree": 0}, "on_each_pair's_order": {"agree": 1, "disagree": 0}}, "all methods": {"on_each_member's_sign": {"agree": 2, "disagree": 0}, "on_each_pair's_order": {"agree": 1, "disagree": 0}}, "HSE06-D3(BJ) against r²SCAN+rVV10": {"on_each_member's_sign": {"agree": 2, "disagree": 0}, "on_each_pair's_order": {"agree": 1, "disagree": 0}, "mean_difference": -0.08, "mean_absolute_difference_as_percent_of_the_mean_size": 3.5, "mean_absolute_difference_in_changes_between_members_as_percent_of_their_mean_size": 5.2}, "rev-vdW-DF2 against r²SCAN+rVV10": {"on_each_member's_sign": {"agree": 2, "disagree": 0}, "on_each_pair's_order": {"agree": 1, "disagree": 0}, "mean_difference": -0.37, "mean_absolute_difference_as_percent_of_the_mean_size": 16.1, "mean_absolute_difference_in_changes_between_members_as_percent_of_their_mean_size": 10.4}, "ωB97M-V against r²SCAN+rVV10": {"on_each_member's_sign": {"agree": 2, "disagree": 0}, "on_each_pair's_order": {"agree": 1, "disagree": 0}, "mean_difference": -0.12, "mean_absolute_difference_as_percent_of_the_mean_size": 5.2, "mean_absolute_difference_in_changes_between_members_as_percent_of_their_mean_size": 3.5}, "RPBE against r²SCAN+rVV10": {"on_each_member's_sign": {"agree": 2, "disagree": 0}, "on_each_pair's_order": {"agree": 1, "disagree": 0}, "mean_difference": -0.805, "mean_absolute_difference_as_percent_of_the_mean_size": 34.9, "mean_absolute_difference_in_changes_between_members_as_percent_of_their_mean_size": 35.7}}}]}